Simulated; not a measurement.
{"material": "Pnma NiSi(011) on P-3m1 SnS₂(0001)", "family": "metals on semiconductors and insulators", "design": {"substrate": "SnS2", "film": "NiSi", "fit": 1}, "method": "One abrupt interface between two stoichiometric slabs in vacuum, at 0 K, with the film strained to the substrate. Indices are on the axes of each space group's standard setting. Each crystal was relaxed beforehand in r²SCAN+rVV10 in VASP. The learned potential PET-MAD ranked its faces and endings, and with D3 chose the arrangement, and but for magnetic metals and some other magnets set the film's thinning and inner displacements and each slab's far face, which DFT holds as they are. r²SCAN+rVV10 in our DFT code (PAW, 480 eV, dipole correction) relaxed up to 6 Å on each side of the interface, and the same atoms of each slab alone, for up to three pairs of endings. The values are those of the pair with the highest work of separation less the cost of its two cuts, which is the potential's less what the bare slabs gain in DFT. Band edges are those of the unstrained bulk crystals in HSE06, plus any spin–orbit shift from r²SCAN in VASP, lined up by the atoms' potentials in each slab's middle, and followed to the interface along any field there.", "check_against_measurements": {"summary": "The barriers were compared with published measurements on 249 pairs, whatever face was measured and with a pair's two barriers related by its measured gap, and were 0.45 eV off for electrons and 0.53 for holes (root mean square), with the largest misses on wide gaps. Their differences between two substrates under one metal beat predicting none, though for electrons only narrowly without the gaps of over 5 eV, but those between two metals on one substrate didn't: they were 0.44 eV off against 0.38, though 70% of those measured at 0.2 eV or more had the right sign. The works were compared with those of 62 pairs, mostly from liquid drops on ceramics or glass and then raised by 28% (the median by which the solid metals' calculated surface energies exceed their liquids' measured surface tensions), and were 0.76 J/m² too high on average, most of all on nitrides, SiC and diamond, and their differences were worse than predicting none (1.04 against 0.54 J/m²). The dipole is unchecked. Where two metals' barriers were calculated to differ by 0.65 eV or more, the measured difference was typically a third of that, so a ranking of metals is the calculation's, and may not hold in real contacts. The 25 electron barriers that were calculated at 0.6 eV or less, with 1.5 eV or more for holes, were 0.5 eV too low on average. About a fifth of the library was added after this comparison: most of its magnets, ordered alloys and semimetals, every crystal of over 24 atoms, and those with Pr, Nd or a noble gas. Eleven electron barriers with those metals, seven of them Cr's, were then 0.77 eV off, or 0.43 without Cr on BN, which was 2.2 eV too low. Three more were stopped unfinished.", "properties": {"electron barrier": {"bar": "missed, with an error in a change of substrate of 0.63 eV, against a bar of 0.40 and 1.31 for predicting no change", "least_change_taken_as_resolved": "0.65 eV"}, "hole barrier": {"bar": "missed, with an error in a change of substrate of 0.80 eV, against a bar of 0.40 and 1.71 for predicting no change", "least_change_taken_as_resolved": "0.8 eV"}}, "failed": {"a barrier's change between two metals on one substrate": "an error of 0.44 eV, against a bar of 0.40 and 0.38 for predicting no change", "work of separation": "an error in a change of 1.04 J/m², against a bar of 0.45 and 0.54 for predicting no change"}}, "known_limit": "Against measurements of liquid metals on crystals with a gap, this method's works of separation did worse than predicting no change. They are those of ideal, clean faces, and can be many times the measured ones, above all on diamond, SiC and nitrides.", "warnings": ["Nothing tests how far the two crystals would react in time, or whether this interface could be grown. Other faces, endings or oxygen contents can give very different values."], "caution": "Some of these results are doubtful; see the notes after them.", "substrate": {"formula": "SnS2", "space_group": "P-3m1", "lattice_lengths_A": [3.664, 3.664, 5.928], "face": "(0001)", "cells_in_the_ending": 1, "outer_planes_before_relaxing": "S, Sn at 1.5 Å, S at 2.9 Å", "on_the_relaxed_bare_face": "each element's outermost atom lies at a depth of 0.0 Å for S and 1.5 Å for Sn", "hse06_gap_eV": 2.28, "r2scan_rvv10_gap_without_spin_orbit_coupling_eV": 1.69, "spin_orbit_coupling_included": true, "bare_ionisation_energy_eV": 7.31, "bare_electron_affinity_eV": 5.03}, "film": {"formula": "NiSi", "space_group": "Pnma", "lattice_lengths_A": [5.109, 3.329, 5.567], "face": "(011)", "cells_in_the_ending": 1, "outer_planes_before_relaxing": "Si₂, Ni₂ at 0.8 Å, Ni₂ at 1.1 Å, Si₂ at 1.9 Å", "on_the_relaxed_bare_face": "each element's outermost atom lies at a depth of 0.0 Å for Si and 0.8 Å for Ni", "note": "The lattice lengths are the unstrained crystal's, and the bare levels the strained film's.", "bare_work_function_eV": 4.91}, "fit": "3 cells of NiSi(011) on 8 of SnS₂(0001), with [01-1] along [1-100], in 93.0 Å² and 216 atoms; the film is strained by −2.2% and −4.4% in the plane and +3.6% along its normal", "values": {"electron_barrier_eV": 0.94, "hole_barrier_eV": 1.34, "work_of_separation_J_per_m2": 1.05, "shortest_distance_across_A": 2.12, "interface_dipole_eV": -1.06}, "standard_errors": {}, "definitions": {"electron_barrier_eV": "The substrate's conduction edge less the Fermi level.", "hole_barrier_eV": "The Fermi level less the substrate's valence edge.", "work_of_separation_J_per_m2": "The energy to part the interface into two relaxed slabs, with the film still strained.", "shortest_distance_across_A": "The shortest distance between an atom of the substrate and one of the film.", "interface_dipole_eV": "How far joining raises the film's levels against the substrate's, from where a common vacuum level puts them."}, "search": ["the learned potential PET-MAD, with D3's dispersion, relaxed 32 placings, and has a work of separation of 1.18 J/m² for this one", "SnS₂ ends, before relaxing and in one cell of its face, in S, Sn at 1.5 Å, S at 2.9 Å", "NiSi ends, before relaxing and in one cell of its face, in Si₂, Ni₂ at 0.8 Å, Ni₂ at 1.1 Å, Si₂ at 1.9 Å"], "other_endings": [], "bonding": "shortest distance across 2.12 Å (Si–S, the film's atom first); contacts within 1.17 times their covalent radii and 0.7 Å of both atoms' shortest: Si–S 12.9 per nm² at 2.12–2.42 Å, Ni–S 8.6 per nm² at 2.23–2.43 Å", "structure": {"cell_A": [[0.0, 6.346, 0.0], [-14.656, 0.0, 0.0], [0.0, 0.0, 50.4]], "symbols": "S Sn S S Sn S S Sn S S Sn S S Sn S S Sn S S Sn S S Sn S S Sn S S Sn S S Sn S S Sn S S Sn S S Sn S S Sn S S Sn S S Sn S S Sn S S Sn S S Sn S S Sn S S Sn S S Sn S S Sn S S Sn S S Sn S S Sn S S Sn S S Sn S S Sn S S Sn S S Sn S Si Si Ni Ni Ni Ni Si Si Si Si Ni Ni Ni Ni Si Si Si Si Ni Ni Ni Ni Si Si Si Si Ni Ni Ni Ni Si Si Si Si Ni Ni Ni Ni Si Si Si Si Ni Ni Ni Ni Si Si Si Si Ni Ni Ni Ni Si Si Si Si Ni Ni Ni Ni Si Si Si Si Ni Ni Ni Ni Si Si Si Si Ni Ni Ni Ni Si Si Si Si Ni Ni Ni Ni Si Si Si Si Ni Ni Ni Ni Si Si Si Si Ni Ni Ni Ni Si Si Si Si Ni Ni Ni Ni Si Si Si Si Ni Ni Ni Ni Si Si", "substrate_atoms": 96, "positions_from_the_learned_potential_A": [[-9.16, 1.06, 6.52], [-10.99, 0.0, 7.98], [-10.99, 2.12, 9.45], [-9.16, 1.06, 12.44], [-10.99, -0.0, 13.91], [-10.99, 2.12, 15.37], [-9.16, 1.06, 18.37], [-10.99, -0.0, 19.84], [-10.99, 2.12, 21.3], [-9.24, 0.98, 24.05], [-10.74, 6.13, 25.77], [-10.85, 1.37, 28.77], [-10.99, 4.23, 6.52], [-12.82, 3.18, 7.98], [-12.82, 5.29, 9.45], [-10.99, 4.23, 12.44], [-12.82, 3.17, 13.91], [-12.82, 5.29, 15.37], [-10.99, 4.23, 18.37], [-12.82, 3.17, 19.84], [-12.82, 5.29, 21.3], [-11.1, 4.19, 24.15], [-12.5, 3.35, 26.35], [-12.28, 4.66, 29.39], [-5.49, 1.06, 6.52], [-7.33, 0.0, 7.98], [-7.33, 2.12, 9.45], [-5.5, 1.06, 12.44], [-7.33, -0.0, 13.91], [-7.33, 2.12, 15.37], [-5.5, 1.06, 18.37], [-7.33, -0.0, 19.84], [-7.33, 2.12, 21.3], [-5.46, 1.05, 24.13], [-7.35, 6.3, 25.48], [-6.56, 1.21, 28.88], [-7.33, 4.23, 6.52], [-9.16, 3.18, 7.98], [-9.16, 5.29, 9.45], [-7.33, 4.23, 12.44], [-9.16, 3.17, 13.91], [-9.16, 5.29, 15.37], [-7.33, 4.23, 18.37], [-9.16, 3.17, 19.84], [-9.16, 5.29, 21.3], [-7.33, 4.19, 24.02], [-9.17, 3.11, 25.44], [-9.07, 4.4, 28.89], [-1.83, 1.06, 6.52], [-3.66, 0.0, 7.98], [-3.66, 2.12, 9.45], [-1.83, 1.06, 12.44], [-3.66, -0.0, 13.91], [-3.66, 2.12, 15.37], [-1.83, 1.06, 18.37], [-3.66, -0.0, 19.84], [-3.66, 2.12, 21.3], [-1.8, 1.13, 24.84], [-3.91, 0.07, 25.97], [-3.37, 1.44, 29.41], [-3.66, 4.23, 6.52], [-5.49, 3.18, 7.98], [-5.5, 5.29, 9.45], [-3.66, 4.23, 12.44], [-5.5, 3.17, 13.91], [-5.5, 5.29, 15.37], [-3.66, 4.23, 18.37], [-5.5, 3.17, 19.84], [-5.5, 5.29, 21.3], [-3.61, 4.28, 24.6], [-5.65, 3.12, 25.64], [-4.78, 4.52, 28.78], [-12.82, 1.06, 6.52], [-14.65, 0.0, 7.98], [-0.0, 2.12, 9.45], [-12.82, 1.06, 12.44], [0.0, 0.0, 13.91], [0.0, 2.12, 15.37], [-12.82, 1.06, 18.37], [0.0, 0.0, 19.84], [0.0, 2.12, 21.3], [-12.86, 1.11, 25.02], [-0.1, 0.13, 26.26], [-14.37, 2.23, 28.12], [-14.65, 4.23, 6.52], [-1.83, 3.18, 7.98], [-1.83, 5.29, 9.45], [0.0, 4.23, 12.44], [-1.83, 3.17, 13.91], [-1.83, 5.29, 15.37], [0.0, 4.23, 18.37], [-1.83, 3.17, 19.84], [-1.83, 5.29, 21.3], [-0.01, 4.26, 25.17], [-2.05, 3.2, 26.52], [-1.36, 5.51, 28.18], [-8.26, 3.78, 43.88], [-7.38, 0.61, 43.88], [-9.09, 1.85, 43.11], [-11.43, 5.03, 43.11], [-8.96, 5.64, 42.81], [-6.68, 2.47, 42.8], [-9.91, 3.73, 41.99], [-10.62, 0.56, 42.0], [-8.16, 1.98, 41.07], [-7.48, 5.15, 41.07], [-9.11, 0.1, 40.2], [-11.42, 3.27, 40.2], [-8.98, 3.82, 39.86], [-6.66, 0.65, 39.86], [-9.91, 1.93, 39.01], [-10.62, 5.1, 39.01], [-8.17, 0.15, 38.12], [-7.47, 3.32, 38.12], [-9.09, 4.61, 37.27], [-11.43, 1.44, 37.27], [-8.99, 2.01, 36.93], [-6.65, 5.18, 36.92], [-9.91, 0.12, 36.07], [-10.61, 3.29, 36.07], [-8.19, 4.67, 35.17], [-7.45, 1.5, 35.18], [-9.11, 2.76, 34.32], [-11.43, 5.95, 34.34], [-8.98, 0.17, 34.01], [-6.66, 3.34, 34.01], [-9.92, 4.62, 33.15], [-10.63, 1.44, 33.12], [-8.19, 2.9, 32.21], [-7.45, 6.07, 32.21], [-9.13, 1.01, 31.45], [-11.43, 4.04, 31.45], [-9.0, 4.79, 31.15], [-6.65, 1.61, 31.15], [-9.88, 2.81, 30.2], [-10.57, 5.89, 29.97], [-13.14, 3.78, 43.88], [-12.26, 0.61, 43.88], [-13.98, 1.85, 43.11], [-1.66, 5.03, 43.11], [-13.84, 5.64, 42.81], [-11.57, 2.47, 42.8], [-0.14, 3.73, 41.99], [-0.85, 0.56, 42.0], [-13.04, 1.98, 41.07], [-12.37, 5.15, 41.07], [-13.99, 0.1, 40.2], [-1.65, 3.27, 40.2], [-13.87, 3.82, 39.86], [-11.54, 0.65, 39.86], [-0.14, 1.93, 39.01], [-0.85, 5.1, 39.01], [-13.05, 0.15, 38.12], [-12.36, 3.32, 38.12], [-13.98, 4.61, 37.27], [-1.66, 1.44, 37.27], [-13.87, 2.01, 36.93], [-11.53, 5.18, 36.92], [-0.14, 0.12, 36.07], [-0.84, 3.29, 36.07], [-13.08, 4.67, 35.18], [-12.35, 1.5, 35.18], [-14.0, 2.76, 34.32], [-1.64, 5.94, 34.31], [-13.87, 0.16, 33.99], [-11.56, 3.34, 33.98], [-0.11, 4.61, 33.09], [-0.88, 1.43, 33.11], [-13.08, 2.72, 32.2], [-12.35, 6.0, 32.23], [-14.06, 0.86, 31.41], [-1.57, 4.03, 31.37], [-13.81, 4.62, 31.01], [-11.53, 1.45, 31.07], [-0.11, 2.63, 30.15], [-0.86, 5.86, 30.21], [-3.37, 3.78, 43.88], [-2.49, 0.61, 43.88], [-4.21, 1.85, 43.11], [-6.55, 5.03, 43.11], [-4.07, 5.64, 42.81], [-1.8, 2.47, 42.8], [-5.02, 3.73, 41.99], [-5.73, 0.56, 42.0], [-3.27, 1.98, 41.07], [-2.6, 5.15, 41.07], [-4.22, 0.1, 40.2], [-6.53, 3.27, 40.2], [-4.1, 3.82, 39.86], [-1.77, 0.65, 39.86], [-5.02, 1.93, 39.01], [-5.73, 5.1, 39.01], [-3.28, 0.15, 38.12], [-2.59, 3.32, 38.12], [-4.21, 4.61, 37.27], [-6.55, 1.44, 37.27], [-4.1, 2.01, 36.93], [-1.76, 5.18, 36.92], [-5.03, 0.12, 36.07], [-5.73, 3.29, 36.07], [-3.29, 4.68, 35.18], [-2.56, 1.5, 35.18], [-4.21, 2.78, 34.34], [-6.53, 5.94, 34.32], [-4.08, 0.16, 33.98], [-1.77, 3.34, 33.98], [-5.01, 4.61, 33.12], [-5.72, 1.45, 33.15], [-3.28, 2.83, 32.23], [-2.57, 5.88, 32.2], [-4.21, 0.86, 31.46], [-6.51, 4.18, 31.44], [-4.11, 4.62, 31.06], [-1.83, 1.47, 31.04], [-5.07, 2.7, 29.97], [-5.75, 5.99, 30.2]], "relaxed_positions_A": [[-9.16, 1.06, 6.52], [-10.99, 0.0, 7.98], [-10.99, 2.12, 9.45], [-9.16, 1.06, 12.44], [-10.99, 0.0, 13.91], [-10.99, 2.12, 15.37], [-9.16, 1.06, 18.37], [-10.99, 0.0, 19.84], [-10.99, 2.12, 21.3], [-9.24, 1.01, 24.1], [-10.76, 6.15, 25.79], [-10.84, 1.38, 28.75], [-10.99, 4.23, 6.52], [-12.82, 3.18, 7.98], [-12.82, 5.29, 9.45], [-10.99, 4.23, 12.44], [-12.82, 3.17, 13.91], [-12.82, 5.29, 15.37], [-10.99, 4.23, 18.37], [-12.82, 3.17, 19.84], [-12.82, 5.29, 21.3], [-11.09, 4.21, 24.16], [-12.51, 3.37, 26.33], [-12.26, 4.66, 29.41], [-5.49, 1.06, 6.52], [-7.33, 0.0, 7.98], [-7.33, 2.12, 9.45], [-5.5, 1.06, 12.44], [-7.33, 0.0, 13.91], [-7.33, 2.12, 15.37], [-5.5, 1.06, 18.37], [-7.33, 0.0, 19.84], [-7.33, 2.12, 21.3], [-5.47, 1.07, 24.14], [-7.34, 6.33, 25.54], [-6.59, 1.25, 28.91], [-7.33, 4.23, 6.52], [-9.16, 3.18, 7.98], [-9.16, 5.29, 9.45], [-7.33, 4.23, 12.44], [-9.16, 3.17, 13.91], [-9.16, 5.29, 15.37], [-7.33, 4.23, 18.37], [-9.16, 3.17, 19.84], [-9.16, 5.29, 21.3], [-7.34, 4.22, 24.07], [-9.18, 3.14, 25.51], [-9.04, 4.42, 28.9], [-1.83, 1.06, 6.52], [-3.66, 0.0, 7.98], [-3.66, 2.12, 9.45], [-1.83, 1.06, 12.44], [-3.66, 0.0, 13.91], [-3.66, 2.12, 15.37], [-1.83, 1.06, 18.37], [-3.66, 0.0, 19.84], [-3.66, 2.12, 21.3], [-1.81, 1.12, 24.82], [-3.92, 0.06, 25.96], [-3.38, 1.48, 29.41], [-3.66, 4.23, 6.52], [-5.49, 3.18, 7.98], [-5.5, 5.29, 9.45], [-3.66, 4.23, 12.44], [-5.5, 3.17, 13.91], [-5.5, 5.29, 15.37], [-3.66, 4.23, 18.37], [-5.5, 3.17, 19.84], [-5.5, 5.29, 21.3], [-3.6, 4.27, 24.59], [-5.63, 3.13, 25.66], [-4.81, 4.54, 28.76], [-12.82, 1.06, 6.52], [-14.65, 0.0, 7.98], [-0.0, 2.12, 9.45], [-12.82, 1.06, 12.44], [0.0, 0.0, 13.91], [0.0, 2.12, 15.37], [-12.82, 1.06, 18.37], [0.0, 0.0, 19.84], [0.0, 2.12, 21.3], [-12.88, 1.12, 25.02], [-0.12, 0.12, 26.27], [-14.35, 2.24, 28.11], [-14.65, 4.23, 6.52], [-1.83, 3.18, 7.98], [-1.83, 5.29, 9.45], [0.0, 4.23, 12.44], [-1.83, 3.17, 13.91], [-1.83, 5.29, 15.37], [0.0, 4.23, 18.37], [-1.83, 3.17, 19.84], [-1.83, 5.29, 21.3], [-0.04, 4.25, 25.16], [-2.08, 3.17, 26.49], [-1.4, 5.5, 28.18], [-8.25, 3.66, 43.89], [-7.37, 0.49, 43.89], [-9.09, 1.73, 43.12], [-11.43, 4.9, 43.12], [-8.95, 5.52, 42.82], [-6.68, 2.35, 42.82], [-9.9, 3.61, 42.01], [-10.62, 0.43, 42.01], [-8.15, 1.86, 41.08], [-7.48, 5.03, 41.08], [-9.1, -0.02, 40.21], [-11.41, 3.15, 40.21], [-8.98, 3.7, 39.87], [-6.65, 0.53, 39.87], [-9.9, 1.81, 39.02], [-10.61, 4.98, 39.02], [-8.16, 0.03, 38.13], [-7.47, 3.2, 38.13], [-9.09, 4.49, 37.28], [-11.43, 1.32, 37.28], [-8.98, 1.89, 36.94], [-6.64, 5.06, 36.93], [-9.91, 0.0, 36.08], [-10.61, 3.17, 36.08], [-8.19, 4.6, 35.16], [-7.45, 1.43, 35.17], [-9.1, 2.7, 34.31], [-11.44, 5.89, 34.34], [-8.99, 0.11, 34.0], [-6.64, 3.28, 34.0], [-9.93, 4.56, 33.16], [-10.63, 1.39, 33.13], [-8.2, 2.97, 32.18], [-7.44, 6.14, 32.18], [-9.12, 1.07, 31.46], [-11.42, 4.07, 31.44], [-8.99, 4.86, 31.16], [-6.64, 1.69, 31.17], [-9.86, 2.84, 30.19], [-10.57, 5.95, 29.99], [-13.14, 3.66, 43.89], [-12.26, 0.49, 43.89], [-13.97, 1.73, 43.12], [-1.66, 4.9, 43.12], [-13.84, 5.52, 42.82], [-11.56, 2.35, 42.82], [-0.13, 3.61, 42.01], [-0.84, 0.43, 42.01], [-13.04, 1.86, 41.08], [-12.36, 5.03, 41.08], [-13.99, -0.02, 40.21], [-1.64, 3.15, 40.21], [-13.86, 3.7, 39.87], [-11.54, 0.53, 39.87], [-0.13, 1.81, 39.02], [-0.84, 4.98, 39.02], [-13.05, 0.03, 38.13], [-12.35, 3.2, 38.13], [-13.97, 4.49, 37.28], [-1.66, 1.32, 37.28], [-13.87, 1.89, 36.94], [-11.53, 5.06, 36.93], [-0.14, 0.0, 36.08], [-0.84, 3.17, 36.08], [-13.08, 4.61, 35.18], [-12.35, 1.45, 35.18], [-13.99, 2.7, 34.29], [-1.64, 5.87, 34.3], [-13.87, 0.11, 33.99], [-11.56, 3.28, 33.99], [-0.1, 4.56, 33.09], [-0.88, 1.38, 33.12], [-13.07, 2.78, 32.16], [-12.35, 6.03, 32.21], [-14.07, 0.91, 31.42], [-1.56, 4.09, 31.37], [-13.82, 4.68, 31.0], [-11.53, 1.48, 31.08], [-0.09, 2.68, 30.14], [-0.86, 5.92, 30.2], [-3.37, 3.66, 43.89], [-2.49, 0.49, 43.89], [-4.2, 1.73, 43.12], [-6.54, 4.9, 43.12], [-4.07, 5.52, 42.82], [-1.79, 2.35, 42.82], [-5.02, 3.61, 42.01], [-5.73, 0.43, 42.01], [-3.27, 1.86, 41.08], [-2.59, 5.03, 41.08], [-4.22, -0.02, 40.21], [-6.53, 3.15, 40.21], [-4.09, 3.7, 39.87], [-1.77, 0.53, 39.87], [-5.02, 1.81, 39.02], [-5.73, 4.98, 39.02], [-3.28, 0.03, 38.13], [-2.58, 3.2, 38.13], [-4.2, 4.49, 37.28], [-6.54, 1.32, 37.28], [-4.1, 1.89, 36.94], [-1.76, 5.06, 36.93], [-5.02, 0.0, 36.08], [-5.72, 3.17, 36.08], [-3.28, 4.62, 35.18], [-2.55, 1.43, 35.18], [-4.19, 2.72, 34.35], [-6.53, 5.87, 34.31], [-4.07, 0.11, 33.99], [-1.75, 3.29, 33.99], [-5.0, 4.56, 33.13], [-5.7, 1.39, 33.16], [-3.28, 2.88, 32.21], [-2.56, 5.95, 32.16], [-4.21, 0.9, 31.45], [-6.5, 4.25, 31.46], [-4.1, 4.66, 31.07], [-1.82, 1.53, 31.02], [-5.06, 2.76, 29.99], [-5.77, 6.01, 30.19]], "largest_force_eV_per_A": 0.025}, "notes_on_the_results": {"warnings": ["The joined cell has rearranged, moving an atom of S in SnS₂ by 2.3 Å, and another search could end elsewhere.", "The crystals have begun to react or mix, and the values include that. These atoms have lost at least half of their shortest bonds to their own crystal, and are bonded to the other: 6 S of SnS₂ (from Sn to Si)."]}, "run_times": ["structure search with the learned potential PET-MAD and D3 (216 atoms): 371 s on 16 vCPUs (Intel Xeon).", "r²SCAN+rVV10 potentials and edges of a bulk crystal in our DFT code (3 atoms): 4 s on 16 vCPUs (AMD EPYC).", "HSE06 band edges of a bulk crystal in our DFT code (3 atoms): 7 s on 16 vCPUs (Intel Xeon).", "r²SCAN+rVV10 relaxation of a slab in our DFT code, 3 runs (96 to 216 atoms): 54 to 1,914 s each on 16 vCPUs (AMD EPYC).", "r²SCAN+rVV10 single point of a slab in our DFT code (216 atoms): 327 s on 60 vCPUs (Intel Xeon).", "r²SCAN+rVV10 single point of a slab in our DFT code, 2 runs (96 to 120 atoms): 43 to 403 s each on 16 vCPUs (AMD EPYC, Intel Xeon)."]}